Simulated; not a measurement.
{"reaction": "Nb(N(CH3)2)5 + H2O2 → Nb(N(CH3)2)4(OOH) + HN(CH3)2", "what": "Protolysis in the gas: the OOH of H2O2 takes the place of N(CH3)2 on Nb, and that leaves with its H.", "about": "One reaction of two uncharged molecules in the gas. The first is a precursor for atomic layer or chemical vapour deposition, a fragment of one or the product of its earlier exchanges, and the other a co-reactant, etchant, by-product or radical that it may meet. Such reactions run where doses overlap, and are only analogues of those on a surface. The reaction was listed by rule, so the same pair may react faster in another way, and its molecules may never have been made. Each is taken as a monomer, though some, such as BH3 and many of Al's, dimerise. Formulas show which atoms are joined, and no multiple bonds.", "method": {"program": "PySCF 2.15.1, in Gaussian basis sets with density fitting. Elements beyond Kr have scalar-relativistic core potentials, and lighter ones no relativity.", "search": "The learned potential OrbMol-v2 searched each molecule's shapes, conformers and spins. It sought the path from random guesses with the bonds half made, and by drawing the free molecules together, and followed each saddle down on both sides. Isomers of one complex are taken to interconvert freely.", "structures": "The lowest few forms of each molecule and the lowest path's saddles were relaxed in ωB97X-D3(BJ), in def2-TZVP with def2-SVP on C and H. So were that path's intermediates, and the reactants' complex and the deepest one where the potential binds them by over 34 kJ/mol, in one whole spin. That functional also gave the harmonic vibrations (by finite differences), the dipoles, the Mayer bond orders and the Hirshfeld charges, whose free atoms are spherical, spin-restricted Hartree–Fock ones.", "energies": "Single points on those structures in def2-TZVPD, with no counterpoise correction. ωB97M-V is the main method, and each molecule has the spin that is lowest in it. Open shells are unrestricted, and so is a singlet saddle, pair's complex or molecule with a partly filled d shell, where ωB97X-D3(BJ) finds that lower. Those states were tested for stability only in that functional, from which the others start. The d⁰ molecules of Cr, Ru and Os were tested too, unless a doubt says otherwise, but are taken as open shells only where all four functionals prefer that by 8 kJ/mol or more, since exact exchange favours it. Other singlet molecules are restricted and untested. r²SCAN has no exact exchange, and usually puts barriers too low. Spin–orbit coupling is left out, but for the levels of free O, OH and halogen atoms, which are from separate first-order PBE0 runs in our DFT code.", "thermal_terms": "Ideal gases at 1 bar, of rigid rotors with unscaled harmonic vibrations, each in one conformer. The entropy of modes under about 100 cm⁻¹ is damped by Grimme's formula. All the methods share these terms.", "rates": "Transition-state theory from the free reactants over each saddle, with Eckart's tunnelling. That is in series with their meeting, as hard spheres 5 Å across, and with the products' parting, by detailed balance with such a meeting (or for a single product, with its falling apart at kT/h). They're forward rates, in the limit of high pressure, with any complex in a steady state. An error of 10 kJ/mol changes one eightfold at 300 °C. The shared entropies' error can be tenfold too, and isn't in the spread."}, "known_errors": ["Against measurements on small molecules, ωB97M-V missed three of our five marks. Its reaction enthalpies are off by 7 kJ/mol on average (8%) in 27 cases with no transition metal, which passed, and by 20 (24%) in 14 with one, which missed. Its 16 rates of abstraction are off threefold on average, which passed. Its 12 other rates are off twentyfold, and their changes between like cases by 106%, which missed. The worst are its only two of transition metals: Ti(NMe2)4 with NH3 is ten million times too slow, for no known reason, and Fe(CO)4 with H2, which changes spin, 20,000 times too fast. Its 20 activation energies are off by 7 kJ/mol (42%), which missed. In that order CCSD(T), which lacks that Ti case, is off by 6%, 16%, elevenfold, eightfold and 21%. Four more cases have no calculated rate. Nearly all the rates are of silanes and germanes, and none is of Mo, W, Ru, Rh or Ir, nor of an exchange between centres, a silylation, an addition to an oxo or a transfer of O.", "In 47 random cases with a rate, most of them small, a separate search from other random starts gave one over ten times higher in 1 (2%), by 300,000 times, and over ten times lower in 2.", "DFT refines only the potential's lowest saddle for a stage, unless that fails. "], "molecules": {"Nb(N(CH3)2)5": {"spin": "singlet", "reacting_bonds": ["Nb–N 2.03 Å, order 0.93"], "charges_e": ["Nb +0.85"], "dipole_D": 0.55, "symmetry_number": 2}, "H2O2": {"spin": "singlet", "reacting_bonds": ["H–O 0.97 Å, order 0.98"], "dipole_D": 1.85, "symmetry_number": 2}, "Nb(N(CH3)2)4(OOH)": {"spin": "singlet", "reacting_bonds": ["Nb–O 2.01 Å, order 0.78; summed over that group's 2 donor atoms, 1.09"], "charges_e": ["Nb +0.84"], "dipole_D": 2.49, "symmetry_number": 1}, "HN(CH3)2": {"spin": "singlet", "reacting_bonds": ["H–N 1.01 Å, order 0.98"], "dipole_D": 1.07, "symmetry_number": 1}}, "reaction_enthalpy_at_298_K_kJ_mol": {"ωB97M-V": -72.6, "PW6B95-D3(BJ)": -68.6, "PBE0-D3(BJ)": -69.2, "r²SCAN-D4": -82.7, "range": "14.1 kJ/mol, 19% of their mean size", "signs": "agree"}, "of_which_zero_point_kJ_mol": 3.1, "reaction_entropy_at_298_K_J_mol_K": 20.7, "ωB97M-V_reaction_free_energy_at_1_bar_kJ_mol": {"100 °C": -80.1, "200 °C": -81.6, "300 °C": -83.0, "400 °C": -84.3}, "paths": [{"whole_spin": "singlet", "tries": 224, "path": "The lowest found. A lower one may exist.", "stages": [{"saddle_between": "the reactants' complex and the products' complex, by descents on the potential, whose saddle is like this one", "imaginary_mode_cm-1": "800i", "enthalpy_over_the_free_reactants_at_298_K_kJ_mol": {"ωB97M-V": -33.6, "PW6B95-D3(BJ)": -22.2, "PBE0-D3(BJ)": -30.9, "r²SCAN-D4": -44.5, "range": "22.3 kJ/mol, 68% of their mean size", "signs": "agree"}, "of_which_zero_point_kJ_mol": 1.5, "entropy_at_298_K_J_mol_K": -184.9, "parting": ["Nb–N 2.25 Å, order 0.54", "H–O 1.22 Å, order 0.56"], "forming": ["Nb–O 2.36 Å, order 0.48; summed over that group's 2 donor atoms, 0.53", "H–N 1.28 Å, order 0.43"], "charge_on_the_first_reactants_atoms_e": 0.12, "structure_Å": "Nb 0.00 0.00 0.00; C -1.36 -2.53 -1.52; H -2.20 -2.35 -0.83; H -1.31 -3.62 -1.71; H -1.59 -2.04 -2.49; N -0.11 -2.04 -0.94; C 1.02 -2.59 -1.70; H 1.95 -2.10 -1.41; H 1.11 -3.68 -1.53; H 0.88 -2.44 -2.78; C 2.95 0.56 -0.08; H 3.58 0.88 0.78; H 3.64 0.16 -0.85; H 2.47 1.46 -0.49; N 1.97 -0.44 0.32; C 2.63 -1.55 0.98; H 3.50 -1.91 0.38; H 3.05 -1.26 1.97; H 1.96 -2.40 1.11; C -2.87 0.30 -1.04; H -2.27 0.50 -1.94; H -3.48 1.20 -0.83; H -3.57 -0.52 -1.28; N -2.02 -0.02 0.09; C -2.84 -0.39 1.23; H -3.39 -1.33 1.05; H -2.23 -0.52 2.13; H -3.60 0.40 1.43; C 0.24 0.57 -2.96; H -0.55 1.00 -3.61; H 0.12 -0.51 -2.96; H 1.21 0.81 -3.43; N 0.17 1.11 -1.62; C 0.22 2.56 -1.62; H 0.20 2.96 -0.60; H 1.14 2.92 -2.12; H -0.64 2.99 -2.18; C 1.09 1.50 2.50; H 0.66 1.30 3.50; H 1.51 2.53 2.53; H 1.92 0.80 2.33; N 0.08 1.38 1.46; C -1.03 2.27 1.77; H -1.51 2.01 2.73; H -0.66 3.31 1.86; H -1.79 2.24 0.98; O -0.22 -1.52 1.80; H 0.57 -1.49 2.35; O -0.28 -2.90 1.38; H -0.14 -2.61 0.20"}], "lowest_complexes_found": [{"what": "the products' complex", "enthalpy_over_the_free_reactants_at_298_K_kJ_mol": {"ωB97M-V": -127.0, "PW6B95-D3(BJ)": -117.7, "PBE0-D3(BJ)": -127.1, "r²SCAN-D4": -141.4, "range": "23.7 kJ/mol, 18% of their mean size", "signs": "agree"}, "entropy_at_298_K_J_mol_K": -153.9, "parting": ["Nb–N 3.92 Å, order 0.02", "H–O 2.93 Å, order 0.00"], "forming": ["Nb–O 1.97 Å, order 0.84; summed over that group's 2 donor atoms, 1.21", "H–N 1.02 Å, order 0.95"], "other_bonds_between_the_two": ["N–H 1.60 Å, order 0.17"], "charge_on_the_first_reactants_atoms_e": 0.15}, {"what": "the reactants' complex", "enthalpy_over_the_free_reactants_at_298_K_kJ_mol": {"ωB97M-V": -35.2, "PW6B95-D3(BJ)": -28.4, "PBE0-D3(BJ)": -27.9, "r²SCAN-D4": -39.2, "range": "11.3 kJ/mol, 35% of their mean size", "signs": "agree"}, "entropy_at_298_K_J_mol_K": -180.4, "parting": ["Nb–N 2.13 Å, order 0.66", "H–O 1.01 Å, order 0.87"], "forming": ["Nb–O 2.52 Å, order 0.37; summed over that group's 2 donor atoms, 0.42", "H–N 1.74 Å, order 0.09"], "charge_on_the_first_reactants_atoms_e": -0.04}]}], "rates": {"°C": [100, 200, 300, 400], "log10_rate_constant_cm3_per_molecule_and_s": {"ωB97M-V": [-11.4, -12.2, -12.7, -13.0], "PW6B95-D3(BJ)": [-13.0, -13.5, -13.7, -13.9], "PBE0-D3(BJ)": [-11.8, -12.5, -12.9, -13.2], "r²SCAN-D4": [-10.0, -11.0, -11.7, -12.2], "range": [3.0, 2.5, 2.0, 1.7]}, "ωB97M-V_log10_chance_per_collision": [-2.0, -2.8, -3.4, -3.7], "ωB97M-V_limited_at_300_°C_by": "a saddle", "ωB97M-V_tunnelling_factor_at_the_highest_saddle": [1.0, 1.0, 1.0, 1.0]}, "doubts": ["Some of these results are doubtful; see the notes after them."], "notes_on_the_results": {"doubts": ["On the potential the singlet saddle's descent towards the products stops in a strained form, about 41 kJ/mol over them. The way between the two wasn't sought, so the barrier may be higher.", "Its highest saddle lies below the free reactants in electronic energy, where transition-state theory overstates the rate. No barrier was sought on the way into the complex before it."]}, "run_times": ["search over shapes, conformers and spins, with the learned potential OrbMol-v2, 2 runs (40 to 46 atoms): 189 to 304 s each on 16 vCPUs (AMD EPYC, Intel Xeon).", "ωB97X-D3(BJ) relaxations and vibrations, and single points in four functionals, in PySCF, 2 runs (40 to 46 atoms): 6,628 to 7,083 s each on 32 vCPUs (AMD EPYC).", "search over shapes, conformers and spins, with the learned potential OrbMol-v2, 2 runs (4 to 10 atoms): 14 to 25 s each on 4 vCPUs (AMD EPYC).", "ωB97X-D3(BJ) relaxations and vibrations, and single points in four functionals, in PySCF, 2 runs (4 to 10 atoms): 23 to 95 s each on 4 vCPUs (AMD EPYC).", "search for a reaction's path, with the learned potential OrbMol-v2 (50 atoms): 3,192 s on 16 vCPUs (Intel Xeon).", "ωB97X-D3(BJ) saddle search and vibrations, and single points in four functionals, in PySCF (50 atoms): 23,362 s on 32 vCPUs (AMD EPYC).", "ωB97X-D3(BJ) relaxation of a complex, its vibrations, and single points in four functionals, in PySCF, 2 runs (50 atoms): 19,893 to 23,033 s each on 32 vCPUs (AMD EPYC, Intel Xeon).", "search for a reaction's path, with the learned potential OrbMol-v2 (50 atoms): 4,278 s on 32 vCPUs (AMD EPYC)."]}